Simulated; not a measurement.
{"series": "Reactions with Si2H6 in the gas: exchange of ligands, by its Si–H, at a precursor's Me-amd", "what_changes": "the precursor, which may be a fragment of one or the product of its earlier exchanges, and may never have been made", "about": "These values are gathered from the members' own records, and the series may have further members that aren't given here. A pair of members is compared in the methods that have both. The methods disagree on it if two put it in opposite orders, each by more than any stated margin, and it's otherwise too close to tell if one is within that margin. Signs are counted likewise. A percentage is null where the mean size is within the margin. Agreement between methods doesn't show that they're right.", "quantities": [{"quantity": "the reaction's enthalpy at 298 K, in kJ/mol", "methods_and_checks": ["Single points in def2-TZVPD in PySCF, on ωB97X-D3(BJ) structures (or in a few cases ωB97X-V's) that the learned potential OrbMol-v2 proposed, with harmonic thermal terms. Each is one reaction of free molecules in the gas, which was listed by rule, and the pair may react faster in another way. Against measurements on small molecules, ωB97M-V missed three of our five marks. Its reaction enthalpies are off by 7 kJ/mol on average (8%) in 27 cases with no transition metal, which passed, and by 20 (24%) in 14 with one, which missed. Its 16 rates of abstraction are off threefold on average, which passed. Its 12 other rates are off twentyfold, and their changes between like cases by 106%, which missed. The worst are its only two of transition metals: Ti(NMe2)4 with NH3 is ten million times too slow, for no known reason, and Fe(CO)4 with H2, which changes spin, 20,000 times too fast. Its 20 activation energies are off by 7 kJ/mol (42%), which missed. In that order CCSD(T), which lacks that Ti case, is off by 6%, 16%, elevenfold, eightfold and 21%. Four more cases have no calculated rate. Nearly all the rates are of silanes and germanes, and none is of Mo, W, Ru, Rh or Ir, nor of an exchange between centres, a silylation, an addition to an oxo or a transfer of O."], "members": [{"member": "Co(Me-amd)2 + Si2H6 → CoH(Me-amd) + CH3NC(CH3)N(CH3)SiH2SiH3 (Me-amd is N,N'-dimethylacetamidinate, C4H9N2) (Co(Me-amd)2 as a quartet) (CoH(Me-amd) as a quartet)", "ωB97M-V": 81.2, "PW6B95-D3(BJ)": 82.5, "PBE0-D3(BJ)": 82.0, "r²SCAN-D4": 91.9}, {"member": "Cu(Me-amd) + Si2H6 → CuH + CH3NC(CH3)N(CH3)SiH2SiH3 (Me-amd is N,N'-dimethylacetamidinate, C4H9N2)", "note": "Its own record has doubts.", "ωB97M-V": -13.9, "PW6B95-D3(BJ)": -11.4, "PBE0-D3(BJ)": -13.0, "r²SCAN-D4": -8.6}, {"member": "Ir(Me-amd)(CO)2 + Si2H6 → IrH(CO)2 + CH3NC(CH3)N(CH3)SiH2SiH3 (Me-amd is N,N'-dimethylacetamidinate, C4H9N2)", "ωB97M-V": 115.5, "PW6B95-D3(BJ)": 114.9, "PBE0-D3(BJ)": 121.2, "r²SCAN-D4": 125.9}, {"member": "Ni(Me-amd)2 + Si2H6 → NiH(Me-amd) + CH3NC(CH3)N(CH3)SiH2SiH3 (Me-amd is N,N'-dimethylacetamidinate, C4H9N2) (NiH(Me-amd) as a triplet)", "note": "Its own record has doubts.", "ωB97M-V": 80.3, "PW6B95-D3(BJ)": 88.6, "PBE0-D3(BJ)": 81.0, "r²SCAN-D4": 103.7}, {"member": "Rh(Me-amd)(CO)2 + Si2H6 → RhH(CO)2 + CH3NC(CH3)N(CH3)SiH2SiH3 (Me-amd is N,N'-dimethylacetamidinate, C4H9N2)", "ωB97M-V": 68.1, "PW6B95-D3(BJ)": 70.5, "PBE0-D3(BJ)": 76.5, "r²SCAN-D4": 95.6}, {"member": "Ru(Me-amd)2(CO)2 + Si2H6 → RuH(Me-amd)(CO)2 + CH3NC(CH3)N(CH3)SiH2SiH3 (Me-amd is N,N'-dimethylacetamidinate, C4H9N2)", "ωB97M-V": 6.2, "PW6B95-D3(BJ)": 7.5, "PBE0-D3(BJ)": 7.5, "r²SCAN-D4": 13.1}, {"member": "Sc(Me-amd)Cp2 + Si2H6 → ScHCp2 + CH3NC(CH3)N(CH3)SiH2SiH3 (Me-amd is N,N'-dimethylacetamidinate, C4H9N2) (Cp is cyclopentadienyl, C5H5)", "ωB97M-V": 139.8, "PW6B95-D3(BJ)": 144.0, "PBE0-D3(BJ)": 142.3, "r²SCAN-D4": 151.7}], "agreement": {"margin": 4.0, "all methods": {"on_each_member's_sign": {"agree": 7, "disagree": 0}, "on_each_pair's_order": {"agree": 19, "disagree": 0, "too_close_to_tell": 2}}, "PW6B95-D3(BJ) against ωB97M-V": {"on_each_member's_sign": {"agree": 7, "disagree": 0}, "on_each_pair's_order": {"agree": 20, "disagree": 0, "too_close_to_tell": 1}, "mean_difference": 2.77, "mean_absolute_difference_as_percent_of_the_mean_size": 4.1, "mean_absolute_difference_in_changes_between_members_as_percent_of_their_mean_size": 4.9}, "PBE0-D3(BJ) against ωB97M-V": {"on_each_member's_sign": {"agree": 7, "disagree": 0}, "on_each_pair's_order": {"agree": 20, "disagree": 0, "too_close_to_tell": 1}, "mean_difference": 2.9, "mean_absolute_difference_as_percent_of_the_mean_size": 4.0, "mean_absolute_difference_in_changes_between_members_as_percent_of_their_mean_size": 5.0}, "r²SCAN-D4 against ωB97M-V": {"on_each_member's_sign": {"agree": 7, "disagree": 0}, "on_each_pair's_order": {"agree": 19, "disagree": 0, "too_close_to_tell": 2}, "mean_difference": 13.7, "mean_absolute_difference_as_percent_of_the_mean_size": 19.0, "mean_absolute_difference_in_changes_between_members_as_percent_of_their_mean_size": 14.6}}}, {"quantity": "the enthalpy of the fastest path's highest saddle over the free reactants at 298 K, in kJ/mol", "methods_and_checks": ["Single points in def2-TZVPD in PySCF, on ωB97X-D3(BJ) structures (or in a few cases ωB97X-V's) that the learned potential OrbMol-v2 proposed, with harmonic thermal terms. Each is one reaction of free molecules in the gas, which was listed by rule, and the pair may react faster in another way. Against measurements on small molecules, ωB97M-V missed three of our five marks. Its reaction enthalpies are off by 7 kJ/mol on average (8%) in 27 cases with no transition metal, which passed, and by 20 (24%) in 14 with one, which missed. Its 16 rates of abstraction are off threefold on average, which passed. Its 12 other rates are off twentyfold, and their changes between like cases by 106%, which missed. The worst are its only two of transition metals: Ti(NMe2)4 with NH3 is ten million times too slow, for no known reason, and Fe(CO)4 with H2, which changes spin, 20,000 times too fast. Its 20 activation energies are off by 7 kJ/mol (42%), which missed. In that order CCSD(T), which lacks that Ti case, is off by 6%, 16%, elevenfold, eightfold and 21%. Four more cases have no calculated rate. Nearly all the rates are of silanes and germanes, and none is of Mo, W, Ru, Rh or Ir, nor of an exchange between centres, a silylation, an addition to an oxo or a transfer of O."], "members": [{"member": "Cu(Me-amd) + Si2H6 → CuH + CH3NC(CH3)N(CH3)SiH2SiH3 (Me-amd is N,N'-dimethylacetamidinate, C4H9N2)", "note": "Its own record has doubts.", "ωB97M-V": -66.5, "PW6B95-D3(BJ)": -74.9, "PBE0-D3(BJ)": -84.5, "r²SCAN-D4": -104.8}, {"member": "Ir(Me-amd)(CO)2 + Si2H6 → IrH(CO)2 + CH3NC(CH3)N(CH3)SiH2SiH3 (Me-amd is N,N'-dimethylacetamidinate, C4H9N2)", "ωB97M-V": 40.9, "PW6B95-D3(BJ)": 45.9, "PBE0-D3(BJ)": 42.4, "r²SCAN-D4": 45.4}, {"member": "Ni(Me-amd)2 + Si2H6 → NiH(Me-amd) + CH3NC(CH3)N(CH3)SiH2SiH3 (Me-amd is N,N'-dimethylacetamidinate, C4H9N2) (NiH(Me-amd) as a triplet)", "note": "Its own record has doubts.", "ωB97M-V": 28.7, "PW6B95-D3(BJ)": 29.8, "PBE0-D3(BJ)": 17.9, "r²SCAN-D4": 33.5}, {"member": "Rh(Me-amd)(CO)2 + Si2H6 → RhH(CO)2 + CH3NC(CH3)N(CH3)SiH2SiH3 (Me-amd is N,N'-dimethylacetamidinate, C4H9N2)", "ωB97M-V": 37.3, "PW6B95-D3(BJ)": 36.2, "PBE0-D3(BJ)": 33.6, "r²SCAN-D4": 37.7}, {"member": "Ru(Me-amd)2(CO)2 + Si2H6 → RuH(Me-amd)(CO)2 + CH3NC(CH3)N(CH3)SiH2SiH3 (Me-amd is N,N'-dimethylacetamidinate, C4H9N2)", "ωB97M-V": 62.7, "PW6B95-D3(BJ)": 68.9, "PBE0-D3(BJ)": 63.7, "r²SCAN-D4": 69.1}, {"member": "Sc(Me-amd)Cp2 + Si2H6 → ScHCp2 + CH3NC(CH3)N(CH3)SiH2SiH3 (Me-amd is N,N'-dimethylacetamidinate, C4H9N2) (Cp is cyclopentadienyl, C5H5)", "ωB97M-V": 58.5, "PW6B95-D3(BJ)": 49.6, "PBE0-D3(BJ)": 48.9, "r²SCAN-D4": 55.1}], "agreement": {"margin": 4.0, "all methods": {"on_each_member's_sign": {"agree": 6, "disagree": 0}, "on_each_pair's_order": {"agree": 13, "disagree": 0, "too_close_to_tell": 2}}, "PW6B95-D3(BJ) against ωB97M-V": {"on_each_member's_sign": {"agree": 6, "disagree": 0}, "on_each_pair's_order": {"agree": 13, "disagree": 0, "too_close_to_tell": 2}, "mean_difference": -1.02, "mean_absolute_difference_as_percent_of_the_mean_size": 10.4, "mean_absolute_difference_in_changes_between_members_as_percent_of_their_mean_size": 16.0}, "PBE0-D3(BJ) against ωB97M-V": {"on_each_member's_sign": {"agree": 6, "disagree": 0}, "on_each_pair's_order": {"agree": 14, "disagree": 0, "too_close_to_tell": 1}, "mean_difference": -6.6, "mean_absolute_difference_as_percent_of_the_mean_size": 15.1, "mean_absolute_difference_in_changes_between_members_as_percent_of_their_mean_size": 18.8}, "r²SCAN-D4 against ωB97M-V": {"on_each_member's_sign": {"agree": 6, "disagree": 0}, "on_each_pair's_order": {"agree": 14, "disagree": 0, "too_close_to_tell": 1}, "mean_difference": -4.27, "mean_absolute_difference_as_percent_of_the_mean_size": 19.6, "mean_absolute_difference_in_changes_between_members_as_percent_of_their_mean_size": 34.1}}}]}